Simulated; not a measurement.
{"material": "P6/mmm NbB₂(11-20) on C2/m HgCdO₂(100)", "family": "metals on semiconductors and insulators", "design": {"substrate": "HgCdO2", "film": "NbB2", "fit": 1}, "method": "One abrupt interface between two stoichiometric slabs in vacuum, at 0 K, with the film strained to the substrate. Indices are on the axes of each space group's standard setting. Each crystal was relaxed beforehand in r²SCAN+rVV10 in VASP. The learned potential PET-MAD ranked its faces and endings, and with D3 chose the arrangement, and but for magnetic metals and some other magnets set the film's thinning and inner displacements and each slab's far face, which DFT holds as they are. r²SCAN+rVV10 in our DFT code (PAW, 480 eV, dipole correction) relaxed up to 6 Å on each side of the interface, and the same atoms of each slab alone, for up to three pairs of endings. The values are those of the pair with the highest work of separation less the cost of its two cuts, which is the potential's less what the bare slabs gain in DFT. Band edges are those of the unstrained bulk crystals in HSE06, plus any spin–orbit shift from r²SCAN in VASP, lined up by the atoms' potentials in each slab's middle, and followed to the interface along any field there.", "check_against_measurements": {"summary": "The barriers were compared with published measurements on 249 pairs, whatever face was measured and with a pair's two barriers related by its measured gap, and were 0.45 eV off for electrons and 0.53 for holes (root mean square), with the largest misses on wide gaps. Their differences between two substrates under one metal beat predicting none, though for electrons only narrowly without the gaps of over 5 eV, but those between two metals on one substrate didn't: they were 0.44 eV off against 0.38, though 70% of those measured at 0.2 eV or more had the right sign. The works were compared with those of 62 pairs, mostly from liquid drops on ceramics or glass and then raised by 28% (the median by which the solid metals' calculated surface energies exceed their liquids' measured surface tensions), and were 0.76 J/m² too high on average, most of all on nitrides, SiC and diamond, and their differences were worse than predicting none (1.04 against 0.54 J/m²). The dipole is unchecked. Where two metals' barriers were calculated to differ by 0.65 eV or more, the measured difference was typically a third of that, so a ranking of metals is the calculation's, and may not hold in real contacts. The 25 electron barriers that were calculated at 0.6 eV or less, with 1.5 eV or more for holes, were 0.5 eV too low on average. About a fifth of the library was added after this comparison: most of its magnets, ordered alloys and semimetals, every crystal of over 24 atoms, and those with Pr, Nd or a noble gas. Eleven electron barriers with those metals, seven of them Cr's, were then 0.77 eV off, or 0.43 without Cr on BN, which was 2.2 eV too low. Three more were stopped unfinished.", "properties": {"electron barrier": {"bar": "missed, with an error in a change of substrate of 0.63 eV, against a bar of 0.40 and 1.31 for predicting no change", "least_change_taken_as_resolved": "0.65 eV"}, "hole barrier": {"bar": "missed, with an error in a change of substrate of 0.80 eV, against a bar of 0.40 and 1.71 for predicting no change", "least_change_taken_as_resolved": "0.8 eV"}}, "failed": {"a barrier's change between two metals on one substrate": "an error of 0.44 eV, against a bar of 0.40 and 0.38 for predicting no change", "work of separation": "an error in a change of 1.04 J/m², against a bar of 0.45 and 0.54 for predicting no change"}}, "known_limit": "Against measurements of liquid metals on crystals with a gap, this method's works of separation did worse than predicting no change. They are those of ideal, clean faces, and can be many times the measured ones, above all on diamond, SiC and nitrides. Our DFT code often warns that a k-mesh, which is shifted off Γ, lacks the crystal's symmetry. For 107 bulk crystals with that warning, the HSE06 gaps were within 0.1 eV of VASP's. Its effect on the slabs is untested.", "warnings": ["Nothing tests how far the two crystals would react in time, or whether this interface could be grown. Other faces, endings or oxygen contents can give very different values."], "caution": "Some of these results are doubtful; see the notes after them.", "substrate": {"formula": "HgCdO2", "space_group": "C2/m", "lattice_lengths_A": [6.019, 3.463, 6.466], "face": "(100)", "cells_in_the_ending": 1, "outer_planes_before_relaxing": "O, HgCd at 0.7 Å, O at 1.4 Å, O at 2.9 Å", "on_the_relaxed_bare_face": "each element's outermost atom lies at a depth of 0.0 Å for O, 0.5 Å for Hg and 0.6 Å for Cd", "hse06_gap_eV": 1.85, "r2scan_rvv10_gap_without_spin_orbit_coupling_eV": 0.79, "spin_orbit_coupling_included": true, "bare_ionisation_energy_eV": 6.46, "bare_electron_affinity_eV": 4.61}, "film": {"formula": "NbB2", "space_group": "P6/mmm", "lattice_lengths_A": [3.098, 3.098, 3.32], "face": "(11-20)", "cells_in_the_ending": 1, "outer_planes_before_relaxing": "NbB₂, NbB₂ at 1.5 Å", "on_the_relaxed_bare_face": "each element's outermost atom lies at a depth of 0.0 Å for B and 0.1 Å for Nb", "note": "The lattice lengths are the unstrained crystal's, and the bare levels the strained film's.", "bare_work_function_eV": 4.68}, "fit": "4 cells of NbB₂(11-20) on 3 of HgCdO₂(100), with [0001] along [001], in 67.2 Å² and 192 atoms; the film is strained by −2.6% and −3.2% in the plane and +1.8% along its normal", "values": {"electron_barrier_eV": 0.12, "hole_barrier_eV": 1.73, "work_of_separation_J_per_m2": 2.29, "shortest_distance_across_A": 1.37, "interface_dipole_eV": -0.05}, "standard_errors": {"electron_barrier_eV": 0.2, "hole_barrier_eV": 0.2, "interface_dipole_eV": 0.2}, "definitions": {"electron_barrier_eV": "The substrate's conduction edge less the Fermi level.", "hole_barrier_eV": "The Fermi level less the substrate's valence edge.", "work_of_separation_J_per_m2": "The energy to part the interface into two relaxed slabs, with the film still strained.", "shortest_distance_across_A": "The shortest distance between an atom of the substrate and one of the film.", "interface_dipole_eV": "How far joining raises the film's levels against the substrate's, from where a common vacuum level puts them.", "standard_errors": "Rough allowances for tied endings, a field in a slab, charge in r²SCAN's bands or a semimetal's gap on the k-mesh. They aren't statistical, and leave out the method's own error."}, "search": ["the learned potential PET-MAD, with D3's dispersion, relaxed 32 placings, and has a work of separation of 2.23 J/m² for this one", "HgCdO₂ ends, before relaxing and in one cell of its face, in O, HgCd at 0.7 Å, O at 1.4 Å, O at 2.9 Å", "NbB₂ ends, before relaxing and in one cell of its face, in NbB₂, NbB₂ at 1.5 Å"], "other_endings": [], "bonding": "shortest distance across 1.37 Å (B–O, the film's atom first); contacts within 1.17 times their covalent radii and 0.7 Å of both atoms' shortest: B–O 3.0 per nm² at 1.37 Å, Nb–O 1.5 per nm² at 2.02 Å, B–Hg 3.0 per nm² at 2.46 Å, Nb–Hg 1.5 per nm² at 3.20 Å", "structure": {"cell_A": [[0.0, 6.466, 0.0], [-10.39, 0.0, 0.0], [0.0, 0.0, 48.0]], "symbols": "O Hg Cd O O Hg Cd O O Hg Cd O O Hg Cd O O Hg Cd O O Hg Cd O O Hg Cd O O Hg Cd O O Hg Cd O O Hg Cd O O Hg Cd O O Hg Cd O O Hg Cd O O Hg Cd O O Hg Cd O O Hg Cd O O Hg Cd O O Hg Cd O O Hg Cd O O Hg Cd O O Hg Cd O O Hg Cd O O Hg Cd O O Hg Cd O Nb B B Nb B B Nb B B Nb B B Nb B B Nb B B Nb B B Nb B B Nb B B Nb B B Nb B B Nb B B Nb B B Nb B B Nb B B Nb B B Nb B B Nb B B Nb B B Nb B B Nb B B Nb B B Nb B B Nb B B Nb B B Nb B B Nb B B Nb B B Nb B B Nb B B Nb B B Nb B B", "substrate_atoms": 96, "positions_from_the_learned_potential_A": [[-5.19, 3.6, 6.79], [-5.19, 5.49, 7.31], [-6.93, 2.37, 7.42], [-5.2, 0.92, 7.86], [-6.93, 2.71, 9.66], [-6.93, 4.57, 10.28], [-5.2, 1.33, 10.2], [-6.93, 6.44, 10.87], [-5.19, 1.89, 12.44], [-5.19, 3.76, 13.12], [-6.93, 0.53, 13.12], [-5.19, 5.63, 13.81], [-6.93, 1.14, 15.35], [-6.93, 3.01, 16.04], [-5.19, 6.24, 16.04], [-6.93, 4.88, 16.72], [-5.19, 0.39, 18.27], [-5.19, 2.26, 18.95], [-6.93, 5.49, 18.95], [-5.19, 4.12, 19.64], [-6.93, 6.1, 21.18], [-6.93, 1.5, 21.87], [-5.19, 4.74, 21.87], [-6.93, 3.37, 22.55], [-5.27, 5.33, 24.11], [-5.19, 0.68, 24.89], [-6.93, 3.88, 24.78], [-5.16, 2.53, 25.6], [-6.93, 4.43, 27.08], [-6.93, 6.34, 27.56], [-5.12, 3.29, 27.73], [-6.93, 1.77, 28.2], [-1.73, 3.6, 6.79], [-1.73, 5.49, 7.31], [-3.46, 2.37, 7.42], [-1.73, 0.92, 7.86], [-3.46, 2.71, 9.66], [-3.46, 4.57, 10.28], [-1.73, 1.33, 10.2], [-3.46, 6.44, 10.87], [-1.73, 1.89, 12.44], [-1.73, 3.76, 13.12], [-3.46, 0.53, 13.12], [-1.73, 5.63, 13.81], [-3.46, 1.14, 15.35], [-3.46, 3.01, 16.04], [-1.73, 6.24, 16.04], [-3.46, 4.88, 16.72], [-1.73, 0.39, 18.27], [-1.73, 2.26, 18.95], [-3.46, 5.49, 18.95], [-1.73, 4.12, 19.64], [-3.46, 6.1, 21.18], [-3.46, 1.5, 21.87], [-1.73, 4.74, 21.87], [-3.46, 3.37, 22.55], [-1.73, 5.3, 24.17], [-1.73, 0.69, 24.81], [-3.55, 3.97, 24.69], [-1.73, 2.6, 25.32], [-3.67, 4.75, 26.86], [-3.2, 0.11, 27.94], [-1.74, 3.75, 27.14], [-2.93, 3.14, 29.07], [-8.66, 3.6, 6.79], [-8.66, 5.49, 7.31], [-0.0, 2.37, 7.42], [-8.66, 0.92, 7.86], [-10.39, 2.71, 9.66], [-10.39, 4.57, 10.28], [-8.66, 1.33, 10.2], [-0.0, 6.44, 10.87], [-8.66, 1.89, 12.44], [-8.66, 3.76, 13.12], [0.0, 0.53, 13.12], [-8.66, 5.63, 13.81], [0.0, 1.14, 15.35], [0.0, 3.01, 16.04], [-8.66, 6.24, 16.04], [0.0, 4.88, 16.72], [-8.66, 0.39, 18.27], [-8.66, 2.26, 18.95], [0.0, 5.49, 18.95], [-8.66, 4.12, 19.64], [0.0, 6.1, 21.18], [0.0, 1.5, 21.87], [-8.66, 4.74, 21.87], [0.0, 3.37, 22.55], [-8.58, 5.34, 24.11], [-8.66, 0.68, 24.89], [-10.3, 3.97, 24.69], [-8.7, 2.54, 25.6], [-10.19, 4.74, 26.86], [-0.26, 0.11, 27.94], [-8.74, 3.29, 27.73], [-0.55, 3.15, 29.08], [-4.34, 1.54, 41.15], [-6.09, 3.16, 41.21], [-2.59, 3.16, 41.21], [-1.74, 1.54, 39.69], [-3.47, 3.16, 39.67], [-5.2, 3.16, 39.67], [-4.34, 1.55, 38.09], [-6.07, 3.16, 38.09], [-2.61, 3.16, 38.09], [-1.74, 1.55, 36.53], [-3.47, 3.16, 36.53], [-5.2, 3.16, 36.53], [-4.33, 1.55, 34.95], [-6.07, 3.16, 34.97], [-2.6, 3.16, 34.95], [-1.74, 1.54, 33.37], [-3.47, 3.16, 33.38], [-5.2, 3.16, 33.41], [-4.35, 1.52, 31.82], [-6.08, 3.15, 31.86], [-2.6, 3.14, 31.8], [-6.93, 1.54, 30.21], [-3.61, 3.16, 30.28], [-5.27, 3.19, 30.35], [-9.53, 1.54, 41.15], [-0.89, 3.16, 41.21], [-7.78, 3.16, 41.21], [-6.93, 1.54, 39.69], [-8.66, 3.16, 39.67], [-0.01, 3.16, 39.67], [-9.53, 1.55, 38.09], [-0.88, 3.16, 38.09], [-7.8, 3.16, 38.09], [-6.94, 1.55, 36.53], [-8.67, 3.16, 36.53], [-0.01, 3.16, 36.53], [-9.54, 1.55, 34.95], [-0.88, 3.16, 34.95], [-7.8, 3.16, 34.97], [-6.93, 1.54, 33.42], [-8.67, 3.16, 33.41], [-0.01, 3.16, 33.38], [-9.52, 1.52, 31.82], [-0.87, 3.14, 31.8], [-7.79, 3.15, 31.86], [-1.74, 1.55, 30.17], [-8.6, 3.19, 30.35], [-10.25, 3.16, 30.28], [-4.34, 4.78, 41.15], [-6.09, 6.39, 41.21], [-2.59, 6.39, 41.21], [-1.74, 4.78, 39.69], [-3.47, 6.39, 39.67], [-5.2, 6.39, 39.67], [-4.34, 4.78, 38.09], [-6.07, 6.39, 38.09], [-2.61, 6.39, 38.09], [-1.74, 4.78, 36.53], [-3.47, 6.39, 36.53], [-5.2, 6.39, 36.53], [-4.33, 4.78, 34.95], [-6.07, 6.39, 34.97], [-2.6, 6.39, 34.96], [-1.74, 4.79, 33.37], [-3.46, 6.39, 33.4], [-5.2, 6.39, 33.41], [-4.34, 4.8, 31.83], [-6.08, 6.4, 31.84], [-2.6, 6.4, 31.79], [-6.93, 4.8, 30.35], [-3.51, 6.39, 30.28], [-5.2, 6.38, 30.3], [-9.53, 4.78, 41.15], [-0.89, 6.39, 41.21], [-7.78, 6.39, 41.21], [-6.93, 4.78, 39.69], [-8.66, 6.39, 39.67], [-0.01, 6.39, 39.67], [-9.53, 4.78, 38.09], [-0.88, 6.39, 38.09], [-7.8, 6.39, 38.09], [-6.94, 4.78, 36.53], [-8.67, 6.39, 36.53], [-0.01, 6.39, 36.53], [-9.54, 4.78, 34.95], [-0.88, 6.39, 34.96], [-7.8, 6.39, 34.97], [-6.93, 4.79, 33.42], [-8.67, 6.39, 33.41], [-0.02, 6.4, 33.4], [-9.53, 4.8, 31.83], [-0.88, 6.4, 31.79], [-7.79, 6.4, 31.84], [-1.74, 4.72, 30.31], [-8.67, 6.38, 30.3], [-10.36, 6.39, 30.28]], "relaxed_positions_A": [[-5.19, 3.6, 6.79], [-5.19, 5.49, 7.31], [-6.93, 2.37, 7.42], [-5.2, 0.92, 7.86], [-6.93, 2.71, 9.66], [-6.93, 4.57, 10.28], [-5.2, 1.33, 10.2], [-6.93, 6.44, 10.87], [-5.19, 1.89, 12.44], [-5.19, 3.76, 13.12], [-6.93, 0.53, 13.12], [-5.19, 5.63, 13.81], [-6.93, 1.14, 15.35], [-6.93, 3.01, 16.04], [-5.19, 6.24, 16.04], [-6.93, 4.88, 16.72], [-5.19, 0.39, 18.27], [-5.19, 2.26, 18.95], [-6.93, 5.49, 18.95], [-5.19, 4.12, 19.64], [-6.93, 6.1, 21.18], [-6.93, 1.5, 21.87], [-5.19, 4.74, 21.87], [-6.93, 3.37, 22.55], [-5.28, 5.33, 24.08], [-5.19, 0.68, 24.85], [-6.93, 3.88, 24.78], [-5.17, 2.54, 25.54], [-6.93, 4.43, 27.06], [-6.93, 6.34, 27.57], [-5.1, 3.28, 27.68], [-6.93, 1.79, 28.22], [-1.73, 3.6, 6.79], [-1.73, 5.49, 7.31], [-3.46, 2.37, 7.42], [-1.73, 0.92, 7.86], [-3.46, 2.71, 9.66], [-3.46, 4.57, 10.28], [-1.73, 1.33, 10.2], [-3.46, 6.44, 10.87], [-1.73, 1.89, 12.44], [-1.73, 3.76, 13.12], [-3.46, 0.53, 13.12], [-1.73, 5.63, 13.81], [-3.46, 1.14, 15.35], [-3.46, 3.01, 16.04], [-1.73, 6.24, 16.04], [-3.46, 4.88, 16.72], [-1.73, 0.39, 18.27], [-1.73, 2.26, 18.95], [-3.46, 5.49, 18.95], [-1.73, 4.12, 19.64], [-3.46, 6.1, 21.18], [-3.46, 1.5, 21.87], [-1.73, 4.74, 21.87], [-3.46, 3.37, 22.55], [-1.73, 5.33, 24.12], [-1.73, 0.72, 24.8], [-3.54, 4.0, 24.7], [-1.73, 2.64, 25.31], [-3.67, 4.77, 26.84], [-3.22, 0.22, 27.9], [-1.73, 3.8, 27.14], [-2.91, 3.23, 29.12], [-8.66, 3.6, 6.79], [-8.66, 5.49, 7.31], [-0.0, 2.37, 7.42], [-8.66, 0.92, 7.86], [-10.39, 2.71, 9.66], [-10.39, 4.57, 10.28], [-8.66, 1.33, 10.2], [-0.0, 6.44, 10.87], [-8.66, 1.89, 12.44], [-8.66, 3.76, 13.12], [0.0, 0.53, 13.12], [-8.66, 5.63, 13.81], [0.0, 1.14, 15.35], [0.0, 3.01, 16.04], [-8.66, 6.24, 16.04], [0.0, 4.88, 16.72], [-8.66, 0.39, 18.27], [-8.66, 2.26, 18.95], [0.0, 5.49, 18.95], [-8.66, 4.12, 19.64], [0.0, 6.1, 21.18], [0.0, 1.5, 21.87], [-8.66, 4.74, 21.87], [0.0, 3.37, 22.55], [-8.58, 5.33, 24.08], [-8.66, 0.68, 24.85], [-10.31, 4.0, 24.7], [-8.69, 2.54, 25.54], [-10.19, 4.76, 26.85], [-0.23, 0.23, 27.9], [-8.76, 3.28, 27.68], [-0.57, 3.23, 29.12], [-4.34, 1.55, 41.21], [-6.08, 3.17, 41.27], [-2.59, 3.16, 41.27], [-1.74, 1.55, 39.74], [-3.47, 3.16, 39.72], [-5.2, 3.16, 39.72], [-4.34, 1.55, 38.15], [-6.07, 3.16, 38.14], [-2.6, 3.16, 38.15], [-1.74, 1.55, 36.58], [-3.47, 3.17, 36.58], [-5.2, 3.17, 36.58], [-4.33, 1.55, 35.0], [-6.07, 3.17, 35.01], [-2.6, 3.17, 35.0], [-1.74, 1.56, 33.42], [-3.47, 3.16, 33.42], [-5.21, 3.16, 33.45], [-4.35, 1.52, 31.85], [-6.08, 3.15, 31.89], [-2.61, 3.15, 31.82], [-6.93, 1.56, 30.22], [-3.64, 3.17, 30.29], [-5.27, 3.2, 30.39], [-9.53, 1.55, 41.21], [-0.89, 3.17, 41.27], [-7.78, 3.16, 41.27], [-6.93, 1.55, 39.74], [-8.66, 3.16, 39.72], [-0.01, 3.16, 39.72], [-9.53, 1.55, 38.15], [-0.87, 3.16, 38.14], [-7.8, 3.16, 38.15], [-6.93, 1.55, 36.58], [-8.67, 3.17, 36.58], [-0.01, 3.17, 36.58], [-9.54, 1.55, 35.0], [-0.87, 3.17, 35.0], [-7.8, 3.17, 35.01], [-6.93, 1.54, 33.46], [-8.66, 3.16, 33.45], [-0.01, 3.16, 33.42], [-9.52, 1.52, 31.85], [-0.87, 3.15, 31.82], [-7.78, 3.15, 31.89], [-1.74, 1.56, 30.17], [-8.6, 3.2, 30.39], [-10.23, 3.17, 30.29], [-4.34, 4.78, 41.21], [-6.08, 6.4, 41.27], [-2.59, 6.4, 41.27], [-1.74, 4.78, 39.74], [-3.47, 6.4, 39.72], [-5.2, 6.4, 39.72], [-4.34, 4.78, 38.15], [-6.07, 6.4, 38.14], [-2.6, 6.4, 38.15], [-1.74, 4.78, 36.58], [-3.47, 6.4, 36.58], [-5.2, 6.4, 36.58], [-4.33, 4.78, 35.0], [-6.07, 6.4, 35.02], [-2.6, 6.39, 35.0], [-1.74, 4.77, 33.42], [-3.46, 6.41, 33.44], [-5.2, 6.4, 33.45], [-4.35, 4.81, 31.89], [-6.08, 6.42, 31.87], [-2.6, 6.41, 31.84], [-6.93, 4.82, 30.39], [-3.49, 6.39, 30.33], [-5.19, 6.37, 30.32], [-9.53, 4.78, 41.21], [-0.89, 6.4, 41.27], [-7.78, 6.4, 41.27], [-6.93, 4.78, 39.74], [-8.66, 6.4, 39.72], [-0.01, 6.4, 39.72], [-9.53, 4.78, 38.15], [-0.87, 6.4, 38.14], [-7.8, 6.4, 38.15], [-6.93, 4.78, 36.58], [-8.67, 6.4, 36.58], [-0.01, 6.4, 36.58], [-9.53, 4.78, 35.0], [-0.87, 6.39, 35.0], [-7.8, 6.4, 35.02], [-6.93, 4.78, 33.45], [-8.67, 6.4, 33.45], [-0.01, 6.41, 33.44], [-9.52, 4.81, 31.89], [-0.88, 6.41, 31.84], [-7.79, 6.42, 31.87], [-1.74, 4.74, 30.34], [-8.68, 6.37, 30.32], [-10.38, 6.39, 30.33]], "largest_force_eV_per_A": 0.025}, "notes_on_the_results": {"warnings": ["The Fermi level has reached r²SCAN's own conduction band, whose carriers hold it back, so the barriers are less sure. The edges are read just behind the relaxed atoms.", "The joined cell has rearranged, moving an atom of O in HgCdO₂ by 1.7 Å, and another search could end elsewhere.", "The crystals have begun to react or mix, and the values include that. These atoms have lost at least half of their shortest bonds to their own crystal, and are bonded to the other: 2 Hg of HgCdO₂ (from O to B) and 2 O of HgCdO₂ (from Hg to B)."]}, "run_times": ["structure search with the learned potential PET-MAD and D3 (192 atoms): 414 s on 16 vCPUs (AMD EPYC).", "r²SCAN+rVV10 potentials and edges of a bulk crystal in our DFT code (4 atoms): 4 s on 16 vCPUs (AMD EPYC).", "HSE06 band edges of a bulk crystal in our DFT code (4 atoms): 6 s on 16 vCPUs (AMD EPYC).", "r²SCAN+rVV10 relaxation of a slab in our DFT code, 3 runs (96 to 192 atoms): 37 to 1,197 s each on 16 vCPUs (AMD EPYC).", "r²SCAN+rVV10 single point of a slab in our DFT code (192 atoms): 385 s on 60 vCPUs (Intel Xeon).", "r²SCAN+rVV10 single point of a slab in our DFT code, 2 runs (96 atoms): 39 to 445 s each on 16 vCPUs (AMD EPYC, Intel Xeon)."]}